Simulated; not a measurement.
{"material": "R-3m Ti₅Al₂C₃(0001) on I4₁/amd TiO₂(112)", "family": "metals on semiconductors and insulators", "design": {"substrate": "TiO2 I4_1/amd", "film": "Ti5Al2C3", "fit": 1}, "method": "One abrupt interface between two stoichiometric slabs in vacuum, at 0 K, with the film strained to the substrate. Indices are on the axes of each space group's standard setting. Each crystal was relaxed beforehand in r²SCAN+rVV10 in VASP. The learned potential PET-MAD ranked its faces and endings, and with D3 chose the arrangement, and but for magnetic metals and some other magnets set the film's thinning and inner displacements and each slab's far face, which DFT holds as they are. r²SCAN+rVV10 in our DFT code (PAW, 480 eV, dipole correction) relaxed up to 6 Å on each side of the interface, and the same atoms of each slab alone, for up to three pairs of endings. The values are those of the pair with the highest work of separation less the cost of its two cuts, which is the potential's less what the bare slabs gain in DFT. Band edges are those of the unstrained bulk crystals in HSE06, plus any spin–orbit shift from r²SCAN in VASP, lined up by the atoms' potentials in each slab's middle, and followed to the interface along any field there.", "check_against_measurements": {"summary": "The barriers were compared with published measurements on 249 pairs, whatever face was measured and with a pair's two barriers related by its measured gap, and were 0.45 eV off for electrons and 0.53 for holes (root mean square), with the largest misses on wide gaps. Their differences between two substrates under one metal beat predicting none, though for electrons only narrowly without the gaps of over 5 eV, but those between two metals on one substrate didn't: they were 0.44 eV off against 0.38, though 70% of those measured at 0.2 eV or more had the right sign. The works were compared with those of 62 pairs, mostly from liquid drops on ceramics or glass and then raised by 28% (the median by which the solid metals' calculated surface energies exceed their liquids' measured surface tensions), and were 0.76 J/m² too high on average, most of all on nitrides, SiC and diamond, and their differences were worse than predicting none (1.04 against 0.54 J/m²). The dipole is unchecked. Where two metals' barriers were calculated to differ by 0.65 eV or more, the measured difference was typically a third of that, so a ranking of metals is the calculation's, and may not hold in real contacts. The 25 electron barriers that were calculated at 0.6 eV or less, with 1.5 eV or more for holes, were 0.5 eV too low on average. About a fifth of the library was added after this comparison: most of its magnets, ordered alloys and semimetals, every crystal of over 24 atoms, and those with Pr, Nd or a noble gas. Eleven electron barriers with those metals, seven of them Cr's, were then 0.77 eV off, or 0.43 without Cr on BN, which was 2.2 eV too low. Three more were stopped unfinished.", "properties": {"electron barrier": {"bar": "missed, with an error in a change of substrate of 0.63 eV, against a bar of 0.40 and 1.31 for predicting no change", "least_change_taken_as_resolved": "0.65 eV"}, "hole barrier": {"bar": "missed, with an error in a change of substrate of 0.80 eV, against a bar of 0.40 and 1.71 for predicting no change", "least_change_taken_as_resolved": "0.8 eV"}}, "failed": {"a barrier's change between two metals on one substrate": "an error of 0.44 eV, against a bar of 0.40 and 0.38 for predicting no change", "work of separation": "an error in a change of 1.04 J/m², against a bar of 0.45 and 0.54 for predicting no change"}}, "known_limit": "Against measurements of liquid metals on crystals with a gap, this method's works of separation did worse than predicting no change. They are those of ideal, clean faces, and can be many times the measured ones, above all on diamond, SiC and nitrides. Our DFT code often warns that a k-mesh, which is shifted off Γ, lacks the crystal's symmetry. For 107 bulk crystals with that warning, the HSE06 gaps were within 0.1 eV of VASP's. Its effect on the slabs is untested.", "warnings": ["Nothing tests how far the two crystals would react in time, or whether this interface could be grown. Other faces, endings or oxygen contents can give very different values."], "caution": "Some of these results are doubtful; see the notes after them.", "substrate": {"formula": "TiO2", "space_group": "I4_1/amd", "lattice_lengths_A": [3.785, 3.785, 9.516], "face": "(112)", "cells_in_the_ending": 1, "outer_planes_before_relaxing": "O₂, Ti₂ at 1.0 Å, O₂ at 1.9 Å, O₂ at 2.3 Å", "on_the_relaxed_bare_face": "each element's outermost atom lies at a depth of 0.0 Å for O and 1.0 Å for Ti", "hse06_gap_eV": 3.59, "r2scan_rvv10_gap_without_spin_orbit_coupling_eV": 2.48, "spin_orbit_coupling_included": false, "bare_ionisation_energy_eV": 8.76, "bare_electron_affinity_eV": 5.17}, "film": {"formula": "Ti5Al2C3", "space_group": "R-3m", "lattice_lengths_A": [3.061, 3.061, 48.44], "face": "(0001)", "cells_in_the_ending": 1, "outer_planes_before_relaxing": "Ti, C at 1.1 Å, Ti at 2.4 Å", "on_the_relaxed_bare_face": "each element's outermost atom lies at a depth of 0.0 Å for Ti, 0.9 Å for C and 6.8 Å for Al", "note": "The lattice lengths are the unstrained crystal's, and the bare levels the strained film's.", "bare_work_function_eV": 4.58}, "fit": "10 cells of Ti₅Al₂C₃(0001) on 3 of TiO₂(112), with [10-10] along [11-1], in 87.7 Å² and 244 atoms; the film is strained by +4.9% and +3.0% in the plane and −2.0% along its normal", "values": {"electron_barrier_eV": 0.17, "hole_barrier_eV": 3.42, "work_of_separation_J_per_m2": 3.0, "shortest_distance_across_A": 2.04, "interface_dipole_eV": -0.76}, "standard_errors": {"electron_barrier_eV": 0.2, "hole_barrier_eV": 0.2, "interface_dipole_eV": 0.2}, "definitions": {"electron_barrier_eV": "The substrate's conduction edge less the Fermi level.", "hole_barrier_eV": "The Fermi level less the substrate's valence edge.", "work_of_separation_J_per_m2": "The energy to part the interface into two relaxed slabs, with the film still strained.", "shortest_distance_across_A": "The shortest distance between an atom of the substrate and one of the film.", "interface_dipole_eV": "How far joining raises the film's levels against the substrate's, from where a common vacuum level puts them.", "standard_errors": "Rough allowances for tied endings, a field in a slab, charge in r²SCAN's bands or a semimetal's gap on the k-mesh. They aren't statistical, and leave out the method's own error."}, "search": ["the learned potential PET-MAD, with D3's dispersion, relaxed 48 placings of 3 pairs of endings, and has a work of separation of 3.12 J/m² for this one", "TiO₂ ends, before relaxing and in one cell of its face, in O₂, Ti₂ at 1.0 Å, O₂ at 1.9 Å, O₂ at 2.3 Å", "Ti₅Al₂C₃ ends, before relaxing and in one cell of its face, in Ti, C at 1.1 Å, Ti at 2.4 Å"], "other_endings": ["in the same DFT with Ti₅Al₂C₃ ending in Al, Ti at 2.3 Å, which ranks 1.34 J/m² behind: electron barrier 0.17 eV, hole barrier 3.43 eV, dipole −0.92 eV and work of separation 1.70 J/m², with a bare work function of 4.42 eV for Ti₅Al₂C₃ and Al–O nearest across (its joined cell's furthest atom, of O, moved 0.77 Å; less sure, for charge in r²SCAN's own bands)", "in the same DFT with Ti₅Al₂C₃ ending in Al, Ti at 2.3 Å, which ranks 1.36 J/m² behind: electron barrier 0.17 eV, hole barrier 3.42 eV, dipole −0.91 eV and work of separation 1.74 J/m², with a bare work function of 4.43 eV for Ti₅Al₂C₃ and Al–O nearest across (its joined cell's furthest atom, of O, moved 0.78 Å; less sure, for charge in r²SCAN's own bands)"], "bonding": "shortest distance across 2.04 Å (Ti–O, the film's atom first); contacts within 1.17 times their covalent radii and 0.7 Å of both atoms' shortest: Ti–O 18.2 per nm² at 2.04–2.49 Å", "structure": {"cell_A": [[0.0, 5.459, 0.0], [-16.06, 0.0, 0.0], [0.0, 0.0, 48.0]], "symbols": "O O Ti Ti O O O O Ti Ti O O O O Ti Ti O O O O Ti Ti O O O O Ti Ti O O O O Ti Ti O O O O Ti Ti O O O O Ti Ti O O O O Ti Ti O O O O Ti Ti O O O O Ti Ti O O O O Ti Ti O O O O Ti Ti O O O O Ti Ti O O O O Ti Ti O O O O Ti Ti O O O O Ti Ti O O O O Ti Ti O O O O Ti Ti O O O O Ti Ti O O O O Ti Ti O O O O Ti Ti O O O O Ti Ti O O O O Ti Ti O O Al Ti C Ti Al Ti C Ti C Ti Al Ti C Ti Al Ti C Ti C Ti Al Ti C Ti Al Ti C Ti C Ti Al Ti C Ti Al Ti C Ti C Ti Al Ti C Ti Al Ti C Ti C Ti Al Ti C Ti Al Ti C Ti C Ti Al Ti C Ti Al Ti C Ti C Ti Al Ti C Ti Al Ti C Ti C Ti Al Ti C Ti Al Ti C Ti C Ti Al Ti C Ti Al Ti C Ti C Ti", "substrate_atoms": 144, "positions_from_the_learned_potential_A": [[-6.62, 4.95, 7.39], [-5.43, 2.22, 7.39], [-6.48, 1.0, 8.38], [-5.57, 3.73, 8.37], [-5.29, 0.15, 9.37], [-6.76, 2.88, 9.37], [-9.37, 3.52, 9.63], [-8.03, 0.79, 9.63], [-9.29, 5.18, 10.65], [-8.11, 2.45, 10.66], [-8.02, 4.19, 11.62], [-9.38, 1.46, 11.62], [-6.72, 2.12, 12.01], [-5.33, 4.85, 12.01], [-6.69, 3.83, 12.97], [-5.35, 1.1, 12.97], [-5.35, 2.83, 13.94], [-6.69, 0.1, 13.94], [-9.37, 0.79, 14.33], [-8.03, 3.52, 14.33], [-9.37, 2.52, 15.3], [-8.03, 5.25, 15.3], [-8.03, 1.52, 16.27], [-9.37, 4.25, 16.27], [-6.69, 4.94, 16.66], [-5.35, 2.21, 16.66], [-6.69, 1.21, 17.63], [-5.35, 3.94, 17.63], [-5.35, 0.21, 18.61], [-6.69, 2.94, 18.61], [-9.37, 3.62, 18.99], [-8.03, 0.9, 18.99], [-9.37, 5.35, 19.97], [-8.03, 2.62, 19.97], [-8.03, 4.33, 20.99], [-9.37, 1.6, 20.99], [-6.7, 2.28, 21.36], [-5.34, 5.0, 21.38], [-6.66, 4.03, 22.32], [-5.38, 1.32, 22.28], [-5.37, 2.95, 23.39], [-6.66, 0.27, 23.35], [-9.41, 0.94, 23.75], [-7.99, 3.67, 23.75], [-9.37, 2.67, 24.59], [-8.03, 5.39, 24.59], [-7.97, 1.68, 25.81], [-9.44, 4.4, 25.81], [-1.26, 4.95, 7.39], [-0.08, 2.22, 7.39], [-1.13, 1.0, 8.38], [-0.22, 3.73, 8.37], [-15.99, 0.15, 9.37], [-1.41, 2.88, 9.37], [-4.02, 3.52, 9.63], [-2.67, 0.79, 9.63], [-3.93, 5.18, 10.65], [-2.76, 2.45, 10.66], [-2.67, 4.19, 11.62], [-4.03, 1.46, 11.62], [-1.36, 2.12, 12.01], [-16.04, 4.85, 12.01], [-1.34, 3.83, 12.97], [-0.0, 1.1, 12.97], [-0.0, 2.83, 13.94], [-1.34, 0.1, 13.94], [-4.01, 0.79, 14.33], [-2.68, 3.52, 14.33], [-4.01, 2.52, 15.3], [-2.68, 5.25, 15.3], [-2.68, 1.52, 16.27], [-4.01, 4.25, 16.27], [-1.34, 4.94, 16.66], [-0.0, 2.21, 16.66], [-1.34, 1.21, 17.63], [0.0, 3.94, 17.63], [-0.0, 0.21, 18.61], [-1.34, 2.94, 18.61], [-4.01, 3.62, 18.99], [-2.68, 0.9, 18.99], [-4.01, 5.35, 19.97], [-2.68, 2.62, 19.97], [-2.64, 4.36, 20.91], [-4.02, 1.62, 20.98], [-1.36, 2.25, 21.32], [-16.05, 4.98, 21.32], [-1.35, 3.99, 22.24], [-16.05, 1.26, 22.23], [-0.2, 2.91, 23.37], [-1.15, 0.18, 23.36], [-4.03, 0.9, 23.69], [-2.76, 3.76, 23.52], [-3.88, 2.66, 24.57], [-2.64, 0.03, 24.43], [-2.3, 1.67, 25.52], [-3.21, 4.36, 25.9], [-11.97, 4.95, 7.39], [-10.78, 2.22, 7.39], [-11.83, 1.0, 8.38], [-10.92, 3.73, 8.37], [-10.64, 0.15, 9.37], [-12.11, 2.88, 9.37], [-14.73, 3.52, 9.63], [-13.38, 0.79, 9.63], [-14.64, 5.18, 10.65], [-13.47, 2.45, 10.66], [-13.37, 4.19, 11.62], [-14.73, 1.46, 11.62], [-12.07, 2.12, 12.01], [-10.68, 4.85, 12.01], [-12.04, 3.83, 12.97], [-10.71, 1.1, 12.97], [-10.71, 2.83, 13.94], [-12.04, 0.1, 13.94], [-14.72, 0.79, 14.33], [-13.38, 3.52, 14.33], [-14.72, 2.52, 15.3], [-13.38, 5.25, 15.3], [-13.38, 1.52, 16.27], [-14.72, 4.25, 16.27], [-12.04, 4.94, 16.66], [-10.71, 2.21, 16.66], [-12.04, 1.21, 17.63], [-10.71, 3.94, 17.63], [-10.71, 0.21, 18.61], [-12.04, 2.94, 18.61], [-14.72, 3.62, 18.99], [-13.38, 0.9, 18.99], [-14.72, 5.35, 19.97], [-13.38, 2.62, 19.97], [-13.38, 4.34, 20.98], [-14.76, 1.63, 20.91], [-12.07, 2.27, 21.38], [-10.71, 5.01, 21.36], [-12.02, 4.05, 22.28], [-10.73, 1.3, 22.32], [-10.75, 3.0, 23.36], [-12.03, 0.23, 23.39], [-14.64, 1.03, 23.52], [-13.37, 3.64, 23.7], [-14.77, 2.76, 24.44], [-13.52, 5.39, 24.57], [-14.19, 1.63, 25.9], [-15.11, 4.4, 25.52], [-12.71, 2.58, 40.61], [-11.11, 1.68, 38.43], [-11.11, 3.5, 37.3], [-12.72, 2.59, 36.18], [-11.12, 1.69, 33.98], [-12.72, 2.6, 31.72], [-11.11, 3.51, 30.7], [-11.09, 1.71, 29.41], [-12.65, 2.64, 28.15], [-10.96, 3.59, 27.11], [-15.93, 2.58, 40.61], [-14.33, 1.68, 38.43], [-14.33, 3.5, 37.3], [-15.93, 2.59, 36.18], [-14.33, 1.69, 33.98], [-15.93, 2.6, 31.72], [-14.33, 3.5, 30.69], [-14.34, 1.68, 29.46], [-15.96, 2.55, 28.06], [-14.29, 3.43, 27.15], [-14.32, 5.31, 40.61], [-12.72, 4.41, 38.43], [-12.72, 0.77, 37.3], [-14.33, 5.32, 36.18], [-12.72, 4.42, 33.98], [-14.33, 5.33, 31.72], [-12.72, 0.78, 30.7], [-12.7, 4.41, 29.42], [-14.3, 5.3, 28.22], [-12.77, 0.83, 27.2], [-3.08, 2.58, 40.61], [-1.48, 1.68, 38.43], [-1.48, 3.5, 37.3], [-3.09, 2.59, 36.18], [-1.48, 1.69, 33.98], [-3.09, 2.6, 31.72], [-1.48, 3.49, 30.69], [-1.45, 1.64, 29.39], [-3.11, 2.57, 28.22], [-1.68, 3.4, 27.09], [-1.47, 5.31, 40.61], [-15.93, 4.41, 38.43], [-15.93, 0.77, 37.3], [-1.48, 5.32, 36.18], [-15.93, 4.42, 33.98], [-1.48, 5.33, 31.72], [-15.94, 0.76, 30.69], [-15.96, 4.37, 29.39], [-1.44, 5.27, 28.06], [-15.73, 0.67, 27.09], [-6.29, 2.58, 40.61], [-4.69, 1.68, 38.43], [-4.69, 3.5, 37.3], [-6.3, 2.59, 36.18], [-4.69, 1.69, 33.98], [-6.3, 2.6, 31.72], [-4.69, 3.51, 30.7], [-4.71, 1.68, 29.42], [-6.31, 2.63, 28.15], [-4.65, 3.57, 27.2], [-4.68, 5.31, 40.61], [-3.08, 4.41, 38.43], [-3.08, 0.77, 37.3], [-4.69, 5.32, 36.18], [-3.09, 4.42, 33.98], [-4.69, 5.33, 31.72], [-3.08, 0.77, 30.69], [-3.07, 4.42, 29.46], [-4.76, 5.37, 28.15], [-3.12, 0.71, 27.15], [-9.5, 2.58, 40.61], [-7.9, 1.68, 38.43], [-7.9, 3.5, 37.3], [-9.51, 2.59, 36.18], [-7.9, 1.69, 33.98], [-9.51, 2.6, 31.72], [-7.9, 3.51, 30.71], [-7.92, 1.71, 29.45], [-9.51, 2.61, 28.2], [-7.96, 3.46, 27.1], [-7.9, 5.31, 40.61], [-6.3, 4.41, 38.43], [-6.3, 0.77, 37.3], [-7.9, 5.32, 36.18], [-6.3, 4.42, 33.98], [-7.9, 5.33, 31.72], [-6.3, 0.78, 30.7], [-6.32, 4.43, 29.41], [-7.9, 5.34, 28.2], [-6.46, 0.86, 27.11], [-11.11, 5.31, 40.61], [-9.51, 4.41, 38.43], [-9.51, 0.77, 37.3], [-11.12, 5.32, 36.18], [-9.51, 4.42, 33.98], [-11.12, 5.33, 31.72], [-9.51, 0.78, 30.71], [-9.49, 4.44, 29.45], [-11.1, 5.36, 28.15], [-9.45, 0.73, 27.1]], "relaxed_positions_A": [[-6.62, 4.95, 7.39], [-5.43, 2.22, 7.39], [-6.48, 1.0, 8.38], [-5.57, 3.73, 8.37], [-5.29, 0.15, 9.37], [-6.76, 2.88, 9.37], [-9.37, 3.52, 9.63], [-8.03, 0.79, 9.63], [-9.29, 5.18, 10.65], [-8.11, 2.45, 10.66], [-8.02, 4.19, 11.62], [-9.38, 1.46, 11.62], [-6.72, 2.12, 12.01], [-5.33, 4.85, 12.01], [-6.69, 3.83, 12.97], [-5.35, 1.1, 12.97], [-5.35, 2.83, 13.94], [-6.69, 0.1, 13.94], [-9.37, 0.79, 14.33], [-8.03, 3.52, 14.33], [-9.37, 2.52, 15.3], [-8.03, 5.25, 15.3], [-8.03, 1.52, 16.27], [-9.37, 4.25, 16.27], [-6.69, 4.94, 16.66], [-5.35, 2.21, 16.66], [-6.69, 1.21, 17.63], [-5.35, 3.94, 17.63], [-5.35, 0.21, 18.61], [-6.69, 2.94, 18.61], [-9.37, 3.62, 18.99], [-8.03, 0.9, 18.99], [-9.37, 5.35, 19.97], [-8.03, 2.62, 19.97], [-8.03, 4.33, 21.0], [-9.37, 1.6, 21.0], [-6.69, 2.28, 21.36], [-5.33, 5.0, 21.38], [-6.67, 4.02, 22.32], [-5.4, 1.3, 22.28], [-5.36, 2.96, 23.39], [-6.67, 0.26, 23.38], [-9.42, 0.89, 23.77], [-7.98, 3.62, 23.77], [-9.36, 2.58, 24.6], [-8.04, 5.31, 24.6], [-7.99, 1.62, 25.86], [-9.41, 4.35, 25.86], [-1.26, 4.95, 7.39], [-0.08, 2.22, 7.39], [-1.13, 1.0, 8.38], [-0.22, 3.73, 8.37], [-15.99, 0.15, 9.37], [-1.41, 2.88, 9.37], [-4.02, 3.52, 9.63], [-2.67, 0.79, 9.63], [-3.93, 5.18, 10.65], [-2.76, 2.45, 10.66], [-2.67, 4.19, 11.62], [-4.03, 1.46, 11.62], [-1.36, 2.12, 12.01], [-16.04, 4.85, 12.01], [-1.34, 3.83, 12.97], [0.0, 1.1, 12.97], [0.0, 2.83, 13.94], [-1.34, 0.1, 13.94], [-4.01, 0.79, 14.33], [-2.68, 3.52, 14.33], [-4.01, 2.52, 15.3], [-2.68, 5.25, 15.3], [-2.68, 1.52, 16.27], [-4.01, 4.25, 16.27], [-1.34, 4.94, 16.66], [0.0, 2.21, 16.66], [-1.34, 1.21, 17.63], [0.0, 3.94, 17.63], [0.0, 0.21, 18.61], [-1.34, 2.94, 18.61], [-4.01, 3.62, 18.99], [-2.68, 0.9, 18.99], [-4.01, 5.35, 19.97], [-2.68, 2.62, 19.97], [-2.64, 4.37, 20.91], [-4.0, 1.61, 20.99], [-1.35, 2.28, 21.33], [-16.05, 5.01, 21.33], [-1.34, 4.02, 22.22], [-16.05, 1.29, 22.22], [-0.17, 2.94, 23.38], [-1.16, 0.21, 23.38], [-4.05, 0.89, 23.74], [-2.76, 3.77, 23.5], [-3.86, 2.64, 24.54], [-2.65, -0.01, 24.45], [-2.37, 1.66, 25.55], [-3.24, 4.33, 25.92], [-11.97, 4.95, 7.39], [-10.78, 2.22, 7.39], [-11.83, 1.0, 8.38], [-10.92, 3.73, 8.37], [-10.64, 0.15, 9.37], [-12.11, 2.88, 9.37], [-14.73, 3.52, 9.63], [-13.38, 0.79, 9.63], [-14.64, 5.18, 10.65], [-13.47, 2.45, 10.66], [-13.37, 4.19, 11.62], [-14.73, 1.46, 11.62], [-12.07, 2.12, 12.01], [-10.68, 4.85, 12.01], [-12.04, 3.83, 12.97], [-10.71, 1.1, 12.97], [-10.71, 2.83, 13.94], [-12.04, 0.1, 13.94], [-14.72, 0.79, 14.33], [-13.38, 3.52, 14.33], [-14.72, 2.52, 15.3], [-13.38, 5.25, 15.3], [-13.38, 1.52, 16.27], [-14.72, 4.25, 16.27], [-12.04, 4.94, 16.66], [-10.71, 2.21, 16.66], [-12.04, 1.21, 17.63], [-10.71, 3.94, 17.63], [-10.71, 0.21, 18.61], [-12.04, 2.94, 18.61], [-14.72, 3.62, 18.99], [-13.38, 0.9, 18.99], [-14.72, 5.35, 19.97], [-13.38, 2.62, 19.97], [-13.39, 4.34, 20.99], [-14.76, 1.64, 20.91], [-12.07, 2.27, 21.38], [-10.71, 5.01, 21.36], [-12.0, 4.03, 22.28], [-10.73, 1.29, 22.32], [-10.73, 2.99, 23.37], [-12.04, 0.23, 23.39], [-14.64, 1.04, 23.49], [-13.35, 3.62, 23.74], [-14.75, 2.72, 24.45], [-13.54, 5.37, 24.54], [-14.17, 1.6, 25.92], [-15.03, 4.39, 25.55], [-12.71, 2.59, 40.67], [-11.11, 1.69, 38.49], [-11.11, 3.51, 37.37], [-12.72, 2.6, 36.25], [-11.11, 1.7, 34.04], [-12.72, 2.6, 31.78], [-11.11, 3.52, 30.76], [-11.09, 1.71, 29.46], [-12.65, 2.64, 28.19], [-10.95, 3.59, 27.13], [-15.92, 2.59, 40.67], [-14.32, 1.69, 38.49], [-14.32, 3.51, 37.37], [-15.93, 2.6, 36.25], [-14.32, 1.7, 34.04], [-15.93, 2.6, 31.78], [-14.32, 3.5, 30.74], [-14.33, 1.68, 29.51], [-15.94, 2.55, 28.12], [-14.29, 3.45, 27.2], [-14.32, 5.32, 40.67], [-12.72, 4.42, 38.49], [-12.72, 0.78, 37.37], [-14.32, 5.33, 36.25], [-12.72, 4.43, 34.04], [-14.32, 5.33, 31.78], [-12.71, 0.79, 30.75], [-12.7, 4.42, 29.46], [-14.29, 5.32, 28.24], [-12.74, 0.85, 27.21], [-3.07, 2.59, 40.67], [-1.48, 1.69, 38.49], [-1.47, 3.51, 37.37], [-3.08, 2.6, 36.25], [-1.48, 1.7, 34.04], [-3.08, 2.6, 31.78], [-1.47, 3.5, 30.74], [-1.46, 1.66, 29.44], [-3.12, 2.59, 28.24], [-1.66, 3.43, 27.14], [-1.47, 5.32, 40.67], [-15.93, 4.42, 38.49], [-15.93, 0.78, 37.37], [-1.48, 5.33, 36.25], [-15.93, 4.43, 34.04], [-1.48, 5.33, 31.78], [-15.93, 0.77, 30.74], [-15.95, 4.39, 29.44], [-1.46, 5.28, 28.12], [-15.75, 0.7, 27.14], [-6.29, 2.59, 40.67], [-4.69, 1.69, 38.49], [-4.69, 3.51, 37.37], [-6.29, 2.6, 36.25], [-4.69, 1.7, 34.04], [-6.29, 2.6, 31.78], [-4.69, 3.52, 30.75], [-4.71, 1.69, 29.46], [-6.31, 2.62, 28.19], [-4.67, 3.58, 27.21], [-4.68, 5.32, 40.67], [-3.08, 4.42, 38.49], [-3.08, 0.78, 37.37], [-4.69, 5.33, 36.25], [-3.08, 4.43, 34.04], [-4.69, 5.33, 31.78], [-3.08, 0.77, 30.74], [-3.08, 4.41, 29.51], [-4.76, 5.37, 28.19], [-3.12, 0.72, 27.2], [-9.5, 2.59, 40.67], [-7.9, 1.69, 38.49], [-7.9, 3.51, 37.37], [-9.51, 2.6, 36.25], [-7.9, 1.7, 34.04], [-9.51, 2.6, 31.78], [-7.9, 3.51, 30.76], [-7.91, 1.71, 29.5], [-9.5, 2.62, 28.24], [-7.94, 3.48, 27.17], [-7.89, 5.32, 40.67], [-6.29, 4.42, 38.49], [-6.29, 0.78, 37.37], [-7.9, 5.33, 36.25], [-6.29, 4.43, 34.04], [-7.9, 5.33, 31.78], [-6.3, 0.79, 30.76], [-6.31, 4.44, 29.46], [-7.91, 5.35, 28.24], [-6.45, 0.87, 27.13], [-11.1, 5.32, 40.67], [-9.51, 4.42, 38.49], [-9.5, 0.78, 37.37], [-11.11, 5.33, 36.25], [-9.51, 4.43, 34.04], [-11.11, 5.33, 31.78], [-9.51, 0.79, 30.76], [-9.49, 4.44, 29.5], [-11.09, 5.35, 28.19], [-9.46, 0.75, 27.17]], "largest_force_eV_per_A": 0.008}, "notes_on_the_results": {"warnings": ["The Fermi level has reached r²SCAN's own conduction band, whose carriers hold it back, so the barriers are less sure. The edges are read just behind the relaxed atoms."]}, "run_times": ["structure search with the learned potential PET-MAD and D3 (244 atoms): 1,038 s on 16 vCPUs (AMD EPYC).", "r²SCAN+rVV10 potentials and edges of a bulk crystal in our DFT code (6 atoms): 7 s on 16 vCPUs (Intel Xeon).", "HSE06 band edges of a bulk crystal in our DFT code (6 atoms): 8 s on 16 vCPUs (AMD EPYC).", "r²SCAN+rVV10 relaxation of a slab in our DFT code, 7 runs (100 to 244 atoms): 58 to 1,832 s each on 16 vCPUs (AMD EPYC, Intel Xeon).", "r²SCAN+rVV10 single point of a slab in our DFT code, 3 runs (244 atoms): 266 to 357 s each on 60 vCPUs (Intel Xeon).", "r²SCAN+rVV10 single point of a slab in our DFT code, 4 runs (100 to 144 atoms): 36 to 137 s each on 16 vCPUs (AMD EPYC, Intel Xeon)."]}